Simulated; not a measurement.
{"material": "amorphous Si₅₉La₂₂Sr₁₉ oxide", "family": "silicate, aluminate and oxynitride glasses", "design": {"Al": 0, "Mg": 0, "Sr": 19, "La": 22, "Y": 0, "Sc": 0, "Ta": 0, "Ti": 0, "nitrogen": 0}, "nominal_atomic_percent": {"Si": 21.85, "La": 8.15, "Sr": 7.04, "O": 62.96}, "method": "One small cell of this glass, which a learned potential quenched from the melt. r²SCAN in the DFT code relaxed the atoms without spin, in a cell whose volume the potential had set, and HSE06 was run on the result. A gap lies between a cell's highest filled and lowest empty levels at Γ, so tail and defect states count. The formation energy is from the elements' crystals and O₂ and N₂ molecules, with no correction. The quench is many orders of magnitude faster than any real melt's, and the glass has no hydrogen or pores, so a deposited film may be denser or lighter. This composition may crystallise or unmix when it is really melted.", "check_against_measurements": "None of these values has been checked against measurements.", "atoms_in_the_cell": {"La": 6, "O": 51, "Si": 18, "Sr": 6}, "shows_crystalline_order": false, "formation_energy_ev_per_atom": -3.181, "r2scan_gap_ev": 4.38, "hse06_gap_ev": 5.376, "relaxation": {"converged": true, "steps": 11, "energy_change_ev": -0.197, "largest_force_left_ev_per_angstrom": 0.038}, "structure_from_the_learned_potential": {"cubic_cell_side_angstrom": 10.675, "positions_angstrom": {"La": [[7.189, 9.259, 2.222], [9.872, 4.351, 0.514], [6.227, 4.703, 9.912], [6.516, 2.222, 3.191], [10.248, 7.18, 2.924], [6.103, 6.923, 6.277]], "O": [[10.273, 4.367, 5.892], [2.891, 5.113, 4.01], [8.899, 7.811, 9.091], [6.104, 4.509, 2.538], [10.568, 6.219, 7.793], [2.507, 0.246, 1.73], [8.784, 8.735, 4.056], [7.808, 0.691, 1.427], [7.102, 9.343, 6.131], [4.915, 10.544, 5.103], [3.247, 2.196, 0.344], [2.67, 9.835, 4.206], [1.987, 5.163, 6.835], [7.548, 0.281, 4.171], [5.911, 6.881, 8.672], [5.09, 0.496, 1.076], [6.711, 6.658, 3.894], [1.329, 3.814, 10.145], [8.15, 6.438, 6.916], [1.142, 8.743, 2.397], [2.262, 9.668, 7.801], [5.471, 6.859, 0.534], [0.134, 6.824, 0.038], [8.564, 5.212, 9.315], [3.836, 4.599, 9.867], [6.057, 3.681, 7.812], [4.124, 0.154, 9.379], [1.575, 2.912, 3.632], [8.507, 5.668, 2.111], [9.696, 2.426, 4.238], [6.089, 9.234, 10.209], [9.498, 10.286, 6.149], [8.96, 8.354, 1.072], [10.541, 9.528, 9.924], [4.994, 9.409, 7.463], [8.175, 2.782, 6.383], [3.803, 8.203, 9.442], [6.716, 1.048, 9.77], [6.377, 1.025, 7.079], [4.265, 7.906, 5.137], [7.613, 3.149, 0.549], [5.688, 2.859, 5.338], [0.524, 5.052, 2.541], [4.218, 2.023, 2.938], [2.85, 4.425, 1.593], [10.611, 2.28, 1.673], [9.258, 1.554, 9.875], [8.006, 4.367, 4.343], [0.438, 6.846, 5.262], [4.88, 9.026, 2.864], [0.592, 0.464, 3.537]], "Si": [[8.986, 6.376, 8.271], [7.949, 1.621, 0.115], [1.925, 4.409, 2.961], [3.759, 1.296, 1.617], [7.335, 5.346, 3.171], [1.71, 10.119, 2.911], [2.816, 3.763, 0.094], [5.497, 0.096, 10.235], [9.068, 3.532, 5.258], [9.893, 8.149, 10.423], [5.352, 7.75, 9.899], [0.533, 5.649, 6.342], [5.819, 10.345, 6.413], [6.547, 2.66, 6.686], [3.674, 9.541, 8.453], [4.22, 9.266, 4.299], [0.227, 2.033, 3.219], [8.369, 9.91, 5.085]], "Sr": [[3.295, 3.436, 5.592], [2.017, 6.254, 9.119], [0.918, 9.142, 5.956], [8.65, 10.336, 8.4], [4.458, 6.442, 2.709], [0.876, 0.955, 10.4]]}}, "structure_relaxed_by_dft": {"cubic_cell_side_angstrom": 10.675, "positions_angstrom": {"La": [[7.25, 9.208, 2.256], [9.86, 4.362, 0.509], [6.225, 4.725, 9.985], [6.526, 2.222, 3.135], [10.255, 7.139, 2.978], [6.124, 6.895, 6.283]], "O": [[10.294, 4.432, 5.716], [2.785, 5.105, 4.029], [8.95, 7.77, 9.118], [6.074, 4.504, 2.407], [10.573, 6.15, 7.78], [2.523, 0.193, 1.744], [8.796, 8.709, 4.109], [7.801, 0.655, 1.436], [7.122, 9.363, 6.168], [4.938, 10.6, 5.139], [3.163, 2.212, 0.447], [2.706, 9.9, 4.244], [1.987, 5.084, 6.814], [7.566, 0.282, 4.195], [5.934, 6.922, 8.712], [5.1, 0.611, 1.13], [6.646, 6.589, 3.891], [1.303, 3.802, 10.139], [8.169, 6.464, 6.912], [1.24, 8.648, 2.501], [2.318, 9.87, 7.721], [5.288, 6.855, 0.535], [0.156, 6.753, 0.069], [8.551, 5.187, 9.309], [3.828, 4.534, 9.889], [6.11, 3.723, 7.849], [4.088, 0.181, 9.463], [1.561, 2.857, 3.564], [8.415, 5.786, 1.993], [9.71, 2.366, 4.214], [6.01, 9.23, 10.321], [9.527, 10.298, 6.169], [9.069, 8.43, 1.079], [0.015, 9.431, 9.868], [5.053, 9.549, 7.527], [8.185, 2.915, 6.308], [3.763, 8.239, 9.347], [6.707, 1.0, 9.777], [6.433, 1.127, 7.027], [4.273, 7.965, 5.223], [7.632, 3.096, 0.542], [5.698, 3.0, 5.325], [0.412, 4.984, 2.579], [4.172, 2.027, 3.018], [2.764, 4.493, 1.594], [10.56, 2.216, 1.636], [9.255, 1.435, 9.855], [8.049, 4.3, 4.122], [0.505, 6.888, 5.291], [4.923, 9.046, 2.93], [0.571, 0.394, 3.494]], "Si": [[8.996, 6.346, 8.274], [7.962, 1.568, 0.111], [1.85, 4.392, 2.963], [3.718, 1.312, 1.689], [7.288, 5.351, 3.062], [1.742, 10.071, 2.934], [2.77, 3.768, 0.128], [5.471, 0.113, 10.305], [9.093, 3.556, 5.135], [9.975, 8.107, 10.436], [5.275, 7.767, 9.913], [0.565, 5.642, 6.313], [5.876, 10.42, 6.425], [6.58, 2.767, 6.659], [3.682, 9.632, 8.436], [4.251, 9.312, 4.354], [0.212, 1.97, 3.17], [8.389, 9.914, 5.113]], "Sr": [[3.271, 3.337, 5.5], [2.019, 6.147, 9.096], [0.954, 9.162, 5.947], [8.65, 10.209, 8.429], [4.359, 6.469, 2.752], [0.875, 0.915, 10.405]]}}, "run_times": ["a learned potential's quench at 7 K/ps in LAMMPS, 4 melts to a run, 4 runs (397 to 402 atoms): 3,470 to 3,765 s each on 4 vCPUs (AMD EPYC).", "a learned potential's quench of 6 small cells in LAMMPS (81 atoms): 220 s on 4 vCPUs (AMD EPYC).", "r²SCAN relaxation, 6 runs (76 to 81 atoms): 27 to 76 s each on 16 vCPUs (AMD EPYC).", "r²SCAN single point, 6 runs (76 to 81 atoms): 6 to 21 s each on 16 vCPUs (AMD EPYC, Intel Xeon).", "HSE06 single point, 6 runs (76 to 81 atoms): 12 to 27 s each on 16 vCPUs (AMD EPYC, Intel Xeon)."]}